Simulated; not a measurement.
{"formula": "Ba5CmO6", "space_group": "C2/m", "property": "orbital make-up of the electronic states", "method": {"name": "r²SCAN, with Löwdin's projections of the states", "program": "our DFT code", "known_error": "In our tests on 61 crystals, our DFT code and VASP agreed within 0.05 eV on a centre and 1 point on a share nine times in ten, but another choice of orbitals often changes a share by 10 to 60% of itself, and typically moves a centre by 0.1 eV, or by 0.3 for an early metal's d and 0.7 for a metal's p."}, "notes": ["Our DFT code projects the states on free atoms' orbitals, made orthogonal by Löwdin's method, and our own script averages over energy, so counts and shares are approximate.", "A shell's centre is the mean energy of the middle 80% of its filled states, over all its element's atoms, and its marks are the means around their 10% and 90% points. Its count includes its share of the bonds, so a formally empty shell has one too.", "What a shell has below the lowest energy that is counted, as in the 2s bands of N, O and F, is left out, so its count can be short.", "Energies are from the Fermi level, and states are counted down to −12 eV, or −17 for Ba 5p. A shell may have gaps between its marks, so its centre is a mean and needn't be a level. Weight in a distant band can pull a mark far out, and the centre too.", "In reality the 5f states of Cm are much changed by spin–orbit coupling and by correlation, which are left out, so their figures are only a rough guide.", "Densities of states are of both spins, and are converged to about 5%, except beside narrow peaks and in dips. Those at the Fermi level are averaged over about 0.1 eV, so beside a steep edge they take in its tail.", "The rest of the states lies in shells that aren't named, such as most elements' outer s, or in no orbital, as between the atoms. Most metals' empty p shells aren't projected on, so their neighbours' counts and shares take in part of that weight.", "The empty d shell of Ba is projected on for the shares, and not for the counts.", "The d shells of Ba and Cm are wide enough to take in part of the neighbours' states, so their weight in the filled states and at the Fermi level can be too high.", "These states are calculated without spin–orbit coupling, which would split Ba 5p.", "The remaining notes are on the crystal's structure and ground state.", "Nearly all the compounds of Cm from which the hull is built are copies of like elements' compounds, so a missing competing phase is likelier than usual.", "Without a U, r²SCAN can turn an insulating oxide or halide with moments into a metal.", "r²SCAN can choose the wrong magnetic order in a metal."], "caution": "The crystal's structure or ground state is in some doubt; see the notes after the results.", "structure": {"cell": {"a": 6.653, "b": 11.54, "c": 6.618, "beta": 109.4}, "sites": [["Ba", "2a", 0, 0, 0], ["Ba", "4g", 0, 0.334, 0], ["Ba", "4h", 0, 0.167, 0.5], ["Cm", "2d", 0, 0.5, 0.5], ["O", "4i", 0.2803, 0, 0.7322], ["O", "8j", 0.224, 0.3521, 0.7261]], "relaxed_in": "r²SCAN", "starting_structure": "a guess, made by putting other elements into another crystal's structure, with its cell estimated from like compounds, by learned potentials and a fit to DFT's volumes"}, "values": {"filled_shells": {"Ba 5p": {"electrons_per_atom": 5.8, "centre_eV": -14.03, "lower_mark_eV": -14.7, "upper_mark_eV": -13.4}, "Cm 6d": {"electrons_per_atom": 1.3, "centre_eV": -4.47, "lower_mark_eV": -5.0, "upper_mark_eV": -2.1}, "Cm 5f": {"electrons_per_atom": 7.1, "centre_eV": -3.44, "lower_mark_eV": -4.6, "upper_mark_eV": -2.7}, "O 2p": {"electrons_per_atom": 5.2, "centre_eV": -4.24, "lower_mark_eV": -5.0, "upper_mark_eV": -3.4}}, "states_at_the_fermi_level_per_eV_per_atom": 0.18, "mean_states_per_eV_per_atom_in_ranges_from_the_fermi_level": {"−1.5 to 0 eV": 0.056, "−0.3 to 0 eV": 0.15, "0 to 0.3 eV": 0.23, "0 to 1.5 eV": 0.36}, "shares_at_the_fermi_level_percent": {"Ba 5d": 84, "Cm 6d": 6, "O 2p": 4, "Cm 5f": 2, "the rest": 4}, "states_at_the_fermi_level_per_eV_per_atom_of_its_element": {"Ba 5d": 0.36, "Cm 6d": 0.12, "Cm 5f": 0.04, "O 2p": 0.015}}, "ground_state": {"method": "r²SCAN", "program": "our DFT code", "energy_above_hull_meV_per_atom": 15, "magnetic_order": "antiferromagnetic", "kind_of_order_is_decided_in_this_method": false}, "notes_on_the_results": {"notes": ["Within 1.5 eV of the Fermi level the density of states, per eV and atom and averaged over about 0.1 eV, is highest (0.65) at the upper end of that range. Unaveraged, it is under 0.002, as in a gap or a very light band, from about −2.54 to −0.69 eV.", "The remaining notes are on the crystal's structure and ground state.", "The magnetic order is undecided, since the lowest states are too close to rank with confidence.", "The ground state's Fermi level lies about 0.7 eV above a gap of about 1.9 eV, with 2 electrons between them for every 24 atoms."]}, "run_times": {"this_property": ["Our DFT code, r²SCAN single point with density of states, 2 runs (24 atoms, 150 k-points, 640-point k-mesh for the density of states, spin-polarised): 3.6 to 7.7 min each on 16 vCPUs (Intel Xeon).", "Of these, the runs added for the analysis of the shells (methods run: r²SCAN) used 2.0 vCPU-hours.", "Of these, the runs added for the analysis of the Fermi level (methods run: r²SCAN) used 57 vCPU-minutes.", "A calculation may also rest on runs that weren't added for it."]}}